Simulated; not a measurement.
{"formula": "Ca3InSb3", "space_group": "Pnma", "property": "orbital make-up of the electronic states", "method": {"name": "r²SCAN+rVV10, with Löwdin's projections of the states", "program": "our DFT code", "known_error": "In our tests on 61 crystals, our DFT code and VASP agreed within 0.05 eV on a centre and 1 point on a share nine times in ten, but another choice of orbitals often changes a share by 10 to 60% of itself, and typically moves a centre by 0.1 eV, or by 0.3 for an early metal's d and 0.7 for a metal's p."}, "notes": ["Our DFT code projects the states on free atoms' orbitals, made orthogonal by Löwdin's method, and our own script averages over energy, so counts and shares are approximate.", "A shell's centre is the mean energy of the middle 80% of its filled states, over all its element's atoms, and its marks are the means around their 10% and 90% points. Its count includes its share of the bonds, so a formally empty shell has one too.", "Energies are from the valence-band top, and states are counted down to −17 eV. A shell may have gaps between its marks, so its centre is a mean and needn't be a level. Weight in a distant band can pull a mark far out, and the centre too.", "The shares of the highest filled and the lowest empty state are means over any states that are degenerate with them. Those within 0.3 eV can differ, since a flatter band nearby can outweigh that state.", "The rest of the states lies in shells that aren't named, such as most elements' outer s, or in no orbital, as between the atoms. Most metals' empty p shells aren't projected on, so their neighbours' counts and shares take in part of that weight.", "The empty d shell of Ca is projected on for the shares, and not for the counts.", "The d shell of Ca is wide enough to take in part of the neighbours' states, so its weight in the filled states can be too high.", "These states are calculated without spin–orbit coupling, which would split In 5p and Sb 5p, and could mix or swap the make-up of the band edges.", "The remaining notes are on the crystal's structure and ground state.", "The ground state's band edges weren't searched for again with spin–orbit coupling, so its gap with that may be too wide. The ground state's two gaps alone don't show whether spin–orbit coupling has inverted the bands.", "With spin–orbit coupling a gap in r²SCAN+rVV10 is usually too narrow, unless the bands are inverted, so it needn't be nearer the real one than the gap without."], "caution": "The crystal's structure or ground state is in some doubt; see the notes after the results.", "values": {"filled_shells": {"In 5s": {"electrons_per_atom": 1.1, "centre_eV": -6.65, "lower_mark_eV": -10.2, "upper_mark_eV": -4.4}, "In 5p": {"electrons_per_atom": 2.1, "centre_eV": null, "lower_mark_eV": null, "upper_mark_eV": -1.8}, "Sb 5s": {"electrons_per_atom": 1.7, "centre_eV": -9.04, "lower_mark_eV": -10.1, "upper_mark_eV": -6.0}, "Sb 5p": {"electrons_per_atom": 4.5, "centre_eV": -2.06, "lower_mark_eV": -4.1, "upper_mark_eV": -0.9}}, "shares_within_0.3_eV_of_the_valence_band_top_percent": {"Sb 5p": 84, "Ca 3d": 12, "In 5p": 1, "Sb 5s": 1, "the rest": 3}, "shares_within_0.3_eV_of_the_conduction_band_bottom_percent": {"Ca 3d": 26, "In 5s": 24, "Sb 5p": 18, "In 5p": 9, "Sb 5s": 7, "the rest": 15}, "shares_of_the_highest_filled_state_percent": {"Sb 5p": 88, "Ca 3d": 7, "In 5p": 1, "Sb 5s": 1, "the rest": 3}, "shares_of_the_lowest_empty_state_percent": {"In 5s": 38, "Sb 5p": 19, "Ca 3d": 14, "Sb 5s": 7, "In 5p": 3, "the rest": 19}}, "structure": {"cell": {"a": 13.027, "b": 4.551, "c": 14.408}, "sites": [["Ca", "4c", 0.0558, 0.25, 0.1129], ["Ca", "4c", 0.2713, 0.25, 0.2817], ["Ca", "4c", 0.3447, 0.25, 0.0012], ["In", "4c", 0.0629, 0.25, 0.7009], ["Sb", "4c", 0.0487, 0.25, 0.3614], ["Sb", "4c", 0.115, 0.25, 0.8946], ["Sb", "4c", 0.2644, 0.25, 0.6204]], "relaxed_in": "r²SCAN+rVV10", "starting_structure": "a guess, made by putting other elements into another crystal's structure, and relaxing or resizing it with learned potentials"}, "ground_state": {"method": "r²SCAN+rVV10", "program": "our DFT code", "energy_above_hull_meV_per_atom": 0, "magnetic_order": "none"}, "notes_on_the_results": {"notes": ["Part of In 5p lies far down, among the s bands, which pull its lower mark down to −9.3 eV, and can pull its centre too, which comes out at −4.35 eV, so neither is given as a value.", "The remaining notes are on the crystal's structure and ground state.", "In r²SCAN+rVV10, a gap as narrow as this crystal's is often half the real one, or less."]}, "run_times": {"this_property": ["Our DFT code, r²SCAN+rVV10 single point with density of states, 2 runs (28 atoms, 63 k-points, 240-point k-mesh for the density of states): 2.1 to 2.3 min each on 16 vCPUs (AMD EPYC).", "Of these, the runs added for the analysis of the shells (methods run: r²SCAN+rVV10) used 37 vCPU-minutes.", "Of these, the runs added for the analysis of the band edges (methods run: r²SCAN+rVV10) used 33 vCPU-minutes.", "A calculation may also rest on runs that weren't added for it."]}}